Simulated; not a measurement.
{"formula": "BaAl4As2O12", "space_group": "I4/m", "property": "elastic stiffness", "method": {"name": "r²SCAN, from the stresses under strains of about 1% with the atoms relaxed, at 0 K", "program": "dft", "known_error": "In our tests of r²SCAN on semiconductors and insulators without moments, the bulk modulus was typically 6% from the measured one (167 crystals), and the shear modulus 4%, mostly too high (57)."}, "notes": ["The constants are the independent ones, in Voigt's notation, with x along a and y in the plane of a and b.", "The first three moduli are a polycrystal's, as Hill's means of Reuss's and Voigt's bounds, and they give the sound speeds and the Debye temperature. The hydrostatic bulk modulus is a single crystal's, in the limit of zero pressure. The minimum conductivity is Cahill's estimate of what vibrations alone would carry in the same solid fully disordered, at high temperature, and isn't the crystal's.", "An elastically stable crystal can still have unstable vibrations.", "The remaining notes are on the crystal's structure and ground state.", "The gap in r²SCAN is typically 20 to 30% too narrow, by our tests."], "caution": "Some of these results are doubtful; see the notes after them.", "values": {"bulk_modulus_GPa": 179, "shear_modulus_GPa": 81.8, "young_modulus_GPa": 213, "poisson_ratio": 0.3, "elastically_stable": true, "elastic_constants_GPa": {"C11": 245, "C12": 161, "C13": 97.2, "C33": 429, "C44": 116, "C66": 97.4, "C16": -41.2}, "density_g_per_cm3": 4.95, "hydrostatic_bulk_modulus_GPa": 177, "bulk_modulus_bounds_GPa": [177, 181], "shear_modulus_bounds_GPa": [60.1, 103], "universal_anisotropy_index": 3.6, "bulk_over_shear_modulus": 2.19, "young_moduli_along_x_y_z_GPa": [85.5, 85.5, 383], "linear_compressibilities_along_x_y_z_per_TPa": [2.14, 2.14, 1.36], "longitudinal_sound_speed_km_per_s": 7.63, "transverse_sound_speed_km_per_s": 4.06, "mean_sound_speed_km_per_s": 4.54, "debye_temperature_K": 620, "minimum_lattice_thermal_conductivity_W_per_m_K": 1.8}, "structure": {"cell": {"a": 9.646, "c": 8.463}, "sites": [["Ba", "4e", 0, 0, 0.2157], ["Al", "16i", 0.1499, 0.337, 0.1653], ["As", "8h", 0.1672, 0.6505, 0], ["O", "8h", 0.1565, 0.1989, 0], ["O", "8h", 0.1613, 0.4641, 0], ["O", "16i", 0.0429, 0.6681, 0.1625], ["O", "16i", 0.153, 0.2049, 0.3387]], "relaxed_in": "r²SCAN", "starting_structure": "a guess, made by putting other elements into another crystal's structure, and relaxing or resizing it with learned potentials"}, "ground_state": {"method": "r²SCAN", "program": "dft", "energy_above_hull_meV_per_atom": 0, "magnetic_order": "none"}, "notes_on_the_results": {"notes": ["The crystal is so anisotropic that its polycrystal's shear modulus, and what follows from that, is only a rough guide."]}, "run_times": {"this_property": ["r²SCAN relaxation in a fixed cell for the elastic constants, 5 runs (38 atoms, 45 k-points): from 13 s (3 steps) to 39 s (5 steps) on 16 vCPUs (AMD EPYC), summing to 2.2 min."]}}